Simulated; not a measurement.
{"formula": "TiPd6Ag", "space_group": "P4/mmm", "property": "plasma frequency and Fermi velocity", "method": {"name": "r²SCAN", "program": "The DFT code and BoltzTraP2 26.3.1", "known_error": "In our tests on 28 metals, its plasma frequencies missed the measured ones by 13% in the median and were mostly too high, most of all in the magnets Fe and FeSn, at 1.7 and 2.6 times the measured."}, "notes": ["BoltzTraP2 interpolated the bands from 2652 irreducible k-points. The sums over the Fermi surface are at 300 K, without spin–orbit coupling. The plasma frequency is Drude's, unscreened. All electrons are taken to have one mean free path λ, which isn't calculated. Correlations that make electrons heavier are left out."], "values": {"plasma_frequency_eV": 4.3, "rms_fermi_velocity_1e5_m_per_s": 3.81, "resistivity_times_mean_free_path_1e-16_ohm_m2": 11.8, "lowest_plasma_frequency_eV": 4.01, "highest_plasma_frequency_eV": 4.44, "resistivity_times_mean_free_path_along_best_axis_1e-16_ohm_m2": 11.8, "resistivity_times_mean_free_path_along_worst_axis_1e-16_ohm_m2": 11.9}, "structure": {"cell": {"a": 5.612, "c": 3.841}, "sites": [["Ti", "1a", 0, 0, 0], ["Pd", "2f", 0, 0.5, 0], ["Pd", "4k", 0.2428, 0.2428, 0.5], ["Ag", "1c", 0.5, 0.5, 0]], "relaxed_in": "r²SCAN", "starting_structure": "a guess, made by putting other elements into a known structure and scaling its cell"}, "ground_state": {"method": "r²SCAN", "program": "dft", "energy_above_hull_meV_per_atom": 19, "magnetic_order": "none"}, "notes_on_the_results": {"notes": ["The plasma frequency is 4.44 eV in the ab plane and 4.01 along c, with a root mean square of 4.30. On their own k-mesh, these sums have 0.74 states per eV and atom at the Fermi level.", "The resistivity times λ is 11.8 × 10⁻¹⁶ Ω m² in the ab plane and 11.9 along c, with a harmonic mean of 11.8."]}, "run_times": {"this_property": ["r²SCAN single point with band energies, 2 runs (8 atoms, 350 k-points): 27 s (bands at 70 k-points) and 41 s (bands at 180 k-points) on 4 vCPUs (Intel Xeon).", "r²SCAN single point with band energies, 10 runs (8 atoms, 350 k-points): from 6 s (bands at 420 k-points) to 17 s (bands at 320 k-points) on 16 vCPUs, summing to 1.8 min.", "BoltzTraP2, band interpolation and Boltzmann transport, 5 runs (8 atoms, 7 bands): from 4 s (70 irreducible k-points) to 59 s (2,652 irreducible k-points) on 4 vCPUs (AMD EPYC), summing to 88 s.", "Together these used 40 vCPU-minutes."]}}